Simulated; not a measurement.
{"material": "P4/nmm TmOI(001) on Fm-3m K₂O(111)", "family": "junctions of semiconductors and insulators", "design": {"substrate": "K2O", "film": "TmOI", "fit": 1}, "method": "One abrupt interface between two stoichiometric slabs in vacuum, at 0 K, with the film strained to the substrate. Indices are on the axes of each space group's standard setting. Each crystal was relaxed beforehand in r²SCAN+rVV10 in VASP. The learned potential PET-MAD ranked its faces and endings, and with D3 chose the arrangement, and but for magnetic metals and some other magnets set the film's thinning and inner displacements and each slab's far face, which DFT holds as they are. r²SCAN+rVV10 in our DFT code (PAW, 480 eV, dipole correction) relaxed up to 6 Å on each side of the interface, and the same atoms of each slab alone, for up to three pairs of endings. The values are those of the pair with the highest work of separation less the cost of its two cuts, which is the potential's less what the bare slabs gain in DFT. Band edges are those of the unstrained bulk crystals in HSE06, plus any spin–orbit shift from r²SCAN in VASP, lined up by the atoms' potentials in each slab's middle, and followed to the interface along any field there.", "check_against_measurements": {"summary": "The valence offsets were compared with published measurements on 103 pairs, whatever face was measured, and the conduction offsets on 40, many of them derived from measured gaps. They were 0.91 and 0.93 eV off (root mean square). Half of the valence offsets were within 0.38 eV, but 19 missed by over 1 eV, and the worst by 3.9 eV. Sorted afterwards, those with a face that is said to be made neutral by a partly filled plane, or with a warning of a field, did no better than predicting no change, and those with a gap of over 6 eV were about 1.2 eV off. The work and the dipole are unchecked. About a fifth of the library was added after this comparison: most of its magnets, ordered alloys and semimetals, every crystal of over 24 atoms, and those with Pr, Nd or a noble gas.", "properties": {"valence offset": {"bar": "missed, with a mean error in a change of 0.92 eV, against a bar of 0.35 and 1.76 for predicting no change", "least_change_taken_as_resolved": "0.95 eV"}, "conduction offset": {"bar": "missed, with a mean error in a change of 0.70 eV, against a bar of 0.35 and 1.42 for predicting no change", "least_change_taken_as_resolved": "0.95 eV"}}}, "known_limit": "Where our DFT code holds a lanthanide's 4f shell in the core, it uses pslibrary's PAW files with an added f projector. That projector was set by agreement with VASP, so a repeat in VASP isn't wholly independent. Our DFT code often warns that a k-mesh, which is shifted off Γ, lacks the crystal's symmetry. For 107 bulk crystals with that warning, the HSE06 gaps were within 0.1 eV of VASP's. Its effect on the slabs is untested.", "warnings": ["The 4f electrons of Tm are held in the core, as for a trivalent atom, by pslibrary's PAW files with an added f projector that was set by agreement with VASP.", "Nothing tests how far the two crystals would react in time, or whether this interface could be grown. Other faces, endings or oxygen contents can give very different values."], "caution": "Some of these results are doubtful; see the notes after them.", "substrate": {"formula": "K2O", "space_group": "Fm-3m", "lattice_lengths_A": [6.331, 6.331, 6.331], "face": "(111)", "cells_in_the_ending": 1, "outer_planes_before_relaxing": "K, O at 0.9 Å, K at 1.8 Å", "on_the_relaxed_bare_face": "each element's outermost atom lies at a depth of 0.0 Å for K and 1.0 Å for O", "hse06_gap_eV": 3.22, "r2scan_rvv10_gap_without_spin_orbit_coupling_eV": 2.21, "spin_orbit_coupling_included": false, "bare_ionisation_energy_eV": 2.76, "bare_electron_affinity_eV": -0.46}, "film": {"formula": "TmOI", "space_group": "P4/nmm", "lattice_lengths_A": [3.853, 3.853, 9.14], "face": "(001)", "cells_in_the_ending": 1, "outer_planes_before_relaxing": "I, Tm at 1.9 Å, O₂ at 3.0 Å", "on_the_relaxed_bare_face": "each element's outermost atom lies at a depth of 0.0 Å for I, 1.9 Å for Tm and 3.0 Å for O", "note": "The lattice lengths are the unstrained crystal's, and the bare levels the strained film's.", "hse06_gap_eV": 4.01, "r2scan_rvv10_gap_without_spin_orbit_coupling_eV": 3.72, "spin_orbit_coupling_included": true, "bare_ionisation_energy_eV": 6.4, "bare_electron_affinity_eV": 2.39}, "fit": "6 cells of TmOI(001) on 5 of K₂O(111), with [010] along [1-21], in 86.8 Å² and 147 atoms; the film is strained by +0.6% and −3.2% in the plane and +1.5% along its normal", "values": {"valence_offset_eV": -2.97, "conduction_offset_eV": -2.17, "work_of_separation_J_per_m2": 0.2, "shortest_distance_across_A": 3.71, "interface_dipole_eV": 0.67, "alignment": "staggered (type II), with the lower conduction edge in TmOI and the higher valence edge in K₂O"}, "standard_errors": {}, "definitions": {"valence_offset_eV": "The film's valence edge less the substrate's.", "conduction_offset_eV": "The film's conduction edge less the substrate's.", "work_of_separation_J_per_m2": "The energy to part the interface into two relaxed slabs, with the film still strained.", "shortest_distance_across_A": "The shortest distance between an atom of the substrate and one of the film.", "interface_dipole_eV": "How far joining raises the film's levels against the substrate's, from where a common vacuum level puts them."}, "search": ["the learned potential PET-MAD, with D3's dispersion, relaxed 32 placings, and has a work of separation of 0.46 J/m² for this one", "K₂O ends, before relaxing and in one cell of its face, in K, O at 0.9 Å, K at 1.8 Å", "TmOI ends, before relaxing and in one cell of its face, in I, Tm at 1.9 Å, O₂ at 3.0 Å", "the potential has no spin, and was given Y in place of Tm"], "other_endings": [], "bonding": "shortest distance across 3.71 Å (I–K, the film's atom first); contacts within 1.17 times their covalent radii and 0.7 Å of both atoms' shortest: I–K 11.5 per nm² at 3.71–3.95 Å", "structure": {"cell_A": [[0.0, 7.754, 0.0], [-11.193, -3.877, 0.0], [0.0, 0.0, 50.4]], "symbols": "K O K K O K K O K K O K K O K K O K K O K K O K K O K K O K K O K K O K K O K K O K K O K K O K K O K K O K K O K K O K K O K K O K K O K K O K K O K I Tm O O Tm I I Tm O O Tm I I Tm O O Tm I I Tm O O Tm I I Tm O O Tm I I Tm O O Tm I I Tm O O Tm I I Tm O O Tm I I Tm O O Tm I I Tm O O Tm I I Tm O O Tm I I Tm O O Tm I", "substrate_atoms": 75, "positions_from_the_learned_potential_A": [[-6.71, 1.28, 7.58], [-8.95, 2.58, 8.63], [-8.95, -0.0, 9.54], [-8.96, 2.58, 11.36], [-8.95, -0.0, 12.27], [-6.72, 1.29, 13.17], [-8.95, -0.0, 15.0], [-6.72, 1.29, 15.91], [-8.95, 2.58, 16.83], [-6.72, 1.29, 18.65], [-8.96, 2.59, 19.5], [-8.95, -0.0, 20.47], [-8.97, 2.57, 22.32], [-8.95, 0.01, 23.12], [-6.71, 1.32, 24.24], [-2.24, 1.28, 7.58], [-4.48, 2.58, 8.63], [-4.47, -0.0, 9.54], [-4.48, 2.58, 11.36], [-4.47, -0.0, 12.27], [-2.24, 1.29, 13.17], [-4.48, 0.0, 15.0], [-2.24, 1.29, 15.91], [-4.48, 2.58, 16.83], [-2.24, 1.29, 18.65], [-4.48, 2.59, 19.5], [-4.49, 0.01, 20.49], [-4.47, 2.62, 22.33], [-4.47, 0.01, 23.13], [-2.23, 1.3, 24.21], [-4.48, 5.16, 7.58], [-6.72, -1.3, 8.63], [-6.71, 3.87, 9.54], [-6.72, -1.3, 11.36], [-6.71, 3.87, 12.27], [-4.48, 5.17, 13.17], [-6.72, 3.88, 15.0], [-4.48, 5.17, 15.91], [-6.72, -1.29, 16.83], [-4.48, 5.17, 18.65], [-6.72, -1.29, 19.51], [-6.72, 3.88, 20.48], [-6.7, -1.29, 22.33], [-6.73, 3.89, 23.12], [-4.45, 5.2, 24.31], [-8.95, -2.59, 7.58], [-11.19, -1.3, 8.63], [-11.19, 3.87, 9.54], [-0.0, 2.58, 11.36], [-11.19, 3.87, 12.27], [-8.95, -2.58, 13.17], [-0.0, 0.0, 15.0], [-8.95, -2.58, 15.91], [0.0, 2.58, 16.83], [-8.95, -2.58, 18.65], [-11.19, -1.29, 19.5], [-11.19, -3.86, 20.49], [-11.19, -1.25, 22.34], [-0.01, 0.01, 23.13], [-8.95, -2.57, 24.22], [-11.19, 1.28, 7.58], [-2.24, 6.46, 8.63], [-2.24, 3.87, 9.54], [-2.24, 6.46, 11.36], [-2.24, 3.87, 12.27], [-0.0, 5.17, 13.17], [-2.24, 3.88, 15.0], [0.0, 5.17, 15.91], [-2.24, 6.46, 16.83], [0.0, 5.17, 18.65], [-2.24, 6.46, 19.5], [-2.23, 3.88, 20.47], [-2.24, 6.46, 22.3], [-2.24, 3.91, 23.11], [-0.02, 5.21, 24.33], [-4.08, 1.35, 42.82], [-2.21, 3.28, 40.89], [-2.21, 1.35, 39.78], [-4.08, 3.29, 39.73], [-4.08, 1.35, 38.62], [-2.21, 3.29, 36.71], [-4.08, 1.35, 33.42], [-2.22, 3.29, 31.52], [-2.22, 1.35, 30.4], [-4.08, 3.29, 30.34], [-4.08, 1.35, 29.27], [-2.21, 3.29, 27.28], [-4.08, 5.22, 42.82], [-2.21, -0.59, 40.89], [-2.21, 5.22, 39.78], [-4.08, -0.59, 39.73], [-4.08, 5.23, 38.62], [-2.21, -0.59, 36.71], [-4.08, 5.23, 33.42], [-2.22, -0.59, 31.52], [-2.22, 5.23, 30.4], [-4.08, -0.59, 30.34], [-4.08, 5.23, 29.27], [-2.22, -0.61, 27.27], [-7.81, 1.35, 42.82], [-5.95, 3.28, 40.89], [-5.94, 1.35, 39.78], [-7.81, 3.29, 39.73], [-7.81, 1.35, 38.62], [-5.94, 3.29, 36.71], [-7.81, 1.35, 33.42], [-5.95, 3.29, 31.52], [-5.95, 1.35, 30.4], [-7.81, 3.29, 30.34], [-7.81, 1.35, 29.27], [-5.94, 3.3, 27.29], [-7.81, -2.53, 42.82], [-5.95, -0.59, 40.89], [-5.94, 5.22, 39.78], [-7.81, -0.59, 39.73], [-7.81, -2.53, 38.62], [-5.94, -0.59, 36.71], [-7.81, -2.53, 33.42], [-5.95, -0.59, 31.52], [-5.95, 5.23, 30.4], [-7.81, -0.59, 30.34], [-7.81, -2.52, 29.27], [-5.95, -0.59, 27.28], [-0.35, 5.22, 42.82], [-9.68, 3.28, 40.89], [-9.68, 1.35, 39.78], [-0.35, 7.16, 39.73], [-0.35, 5.23, 38.62], [-9.68, 3.29, 36.71], [-0.35, 5.23, 33.42], [-9.68, 3.29, 31.52], [-9.68, 1.35, 30.4], [-0.35, 7.16, 30.34], [-0.35, 5.22, 29.26], [-9.68, 3.28, 27.28], [-0.35, 1.35, 42.82], [-9.68, -0.59, 40.89], [-9.68, -2.53, 39.78], [-0.35, 3.29, 39.73], [-0.35, 1.35, 38.62], [-9.68, -0.59, 36.71], [-0.35, 1.35, 33.42], [-9.68, -0.59, 31.52], [-9.68, -2.53, 30.4], [-0.35, 3.29, 30.34], [-0.35, 1.35, 29.27], [-9.68, -0.59, 27.29]], "relaxed_positions_A": [[-6.71, 1.28, 7.58], [-8.95, 2.58, 8.63], [-8.95, -0.0, 9.54], [-8.96, 2.58, 11.36], [-8.95, -0.0, 12.27], [-6.72, 1.29, 13.17], [-8.95, 0.0, 15.0], [-6.72, 1.29, 15.91], [-8.95, 2.58, 16.83], [-6.72, 1.29, 18.65], [-8.95, 2.59, 19.56], [-8.95, 0.01, 20.48], [-8.96, 2.6, 22.32], [-8.95, 0.03, 23.2], [-6.72, 1.32, 24.21], [-2.24, 1.28, 7.58], [-4.48, 2.58, 8.63], [-4.47, -0.0, 9.54], [-4.48, 2.58, 11.36], [-4.47, -0.0, 12.27], [-2.24, 1.29, 13.17], [-4.48, 0.0, 15.0], [-2.24, 1.29, 15.91], [-4.48, 2.58, 16.83], [-2.24, 1.29, 18.65], [-4.48, 2.59, 19.56], [-4.48, 0.01, 20.49], [-4.48, 2.62, 22.32], [-4.47, 0.03, 23.2], [-2.24, 1.31, 24.19], [-4.48, 5.16, 7.58], [-6.72, -1.3, 8.63], [-6.71, 3.87, 9.54], [-6.72, -1.3, 11.36], [-6.71, 3.87, 12.27], [-4.48, 5.17, 13.17], [-6.72, 3.88, 15.0], [-4.48, 5.17, 15.91], [-6.72, -1.29, 16.83], [-4.48, 5.17, 18.65], [-6.72, -1.29, 19.56], [-6.72, 3.89, 20.48], [-6.71, -1.28, 22.33], [-6.71, 3.9, 23.19], [-4.46, 5.2, 24.25], [-8.95, -2.59, 7.58], [-11.19, -1.3, 8.63], [-11.19, 3.87, 9.54], [-0.0, 2.58, 11.36], [-11.19, 3.87, 12.27], [-8.95, -2.58, 13.17], [0.0, 0.0, 15.0], [-8.95, -2.58, 15.91], [0.0, 2.58, 16.83], [-8.95, -2.58, 18.65], [-11.19, -1.29, 19.56], [-11.19, -3.86, 20.49], [-11.19, -1.26, 22.33], [-0.0, 0.02, 23.2], [-8.94, -2.56, 24.2], [-11.19, 1.28, 7.58], [-2.24, 6.46, 8.63], [-2.24, 3.87, 9.54], [-2.24, 6.46, 11.36], [-2.24, 3.87, 12.27], [0.0, 5.17, 13.17], [-2.24, 3.88, 15.0], [0.0, 5.17, 15.91], [-2.24, 6.46, 16.83], [0.0, 5.17, 18.65], [-2.24, 6.47, 19.55], [-2.24, 3.88, 20.48], [-2.24, 6.47, 22.32], [-2.24, 3.91, 23.2], [-0.01, 5.21, 24.26], [-4.08, 1.33, 42.71], [-2.22, 3.27, 40.78], [-2.22, 1.33, 39.67], [-4.08, 3.27, 39.62], [-4.08, 1.33, 38.51], [-2.22, 3.27, 36.6], [-4.08, 1.33, 33.31], [-2.22, 3.27, 31.42], [-2.22, 1.33, 30.36], [-4.08, 3.27, 30.31], [-4.08, 1.34, 29.26], [-2.22, 3.27, 27.35], [-4.08, 5.21, 42.71], [-2.22, -0.61, 40.78], [-2.22, 5.21, 39.67], [-4.08, -0.61, 39.62], [-4.08, 5.21, 38.51], [-2.22, -0.6, 36.6], [-4.08, 5.21, 33.31], [-2.22, -0.6, 31.42], [-2.22, 5.21, 30.36], [-4.08, -0.6, 30.31], [-4.08, 5.21, 29.26], [-2.22, -0.63, 27.34], [-7.81, 1.33, 42.71], [-5.95, 3.27, 40.78], [-5.95, 1.33, 39.67], [-7.81, 3.27, 39.62], [-7.81, 1.33, 38.51], [-5.95, 3.27, 36.6], [-7.81, 1.33, 33.31], [-5.95, 3.27, 31.42], [-5.95, 1.33, 30.36], [-7.81, 3.27, 30.31], [-7.81, 1.33, 29.26], [-5.94, 3.27, 27.35], [-7.81, -2.54, 42.71], [-5.95, -0.61, 40.78], [-5.95, 5.21, 39.67], [-7.81, -0.61, 39.62], [-7.81, -2.54, 38.51], [-5.95, -0.6, 36.6], [-7.81, -2.54, 33.31], [-5.95, -0.6, 31.42], [-5.95, 5.21, 30.36], [-7.81, -0.6, 30.31], [-7.81, -2.54, 29.26], [-5.95, -0.61, 27.34], [-0.35, 5.21, 42.71], [-9.68, 3.27, 40.78], [-9.68, 1.33, 39.67], [-0.35, 7.15, 39.62], [-0.35, 5.21, 38.51], [-9.68, 3.27, 36.6], [-0.35, 5.21, 33.31], [-9.68, 3.27, 31.42], [-9.68, 1.33, 30.36], [-0.35, 7.15, 30.31], [-0.35, 5.21, 29.26], [-9.67, 3.25, 27.34], [-0.35, 1.33, 42.71], [-9.68, -0.61, 40.78], [-9.68, -2.54, 39.67], [-0.35, 3.27, 39.62], [-0.35, 1.33, 38.51], [-9.68, -0.6, 36.6], [-0.35, 1.33, 33.31], [-9.68, -0.6, 31.42], [-9.68, -2.54, 30.36], [-0.35, 3.27, 30.31], [-0.35, 1.34, 29.26], [-9.68, -0.61, 27.35]], "largest_force_eV_per_A": 0.029}, "notes_on_the_results": {"warnings": ["Alone, the slab of K₂O has states deep in its gap, as a face that isn't fully reconstructed does. Its bare levels, the dipole and the work may therefore be far from a real surface's, and so may the line-up where the crystals hardly bond."]}, "run_times": ["structure search with the learned potential PET-MAD and D3 (147 atoms): 220 s on 16 vCPUs (AMD EPYC).", "r²SCAN+rVV10 potentials and edges of a bulk crystal in our DFT code, 2 runs (3 to 6 atoms): 6 to 8 s each on 16 vCPUs (AMD EPYC).", "HSE06 band edges of a bulk crystal in our DFT code (3 atoms): 5 s on 16 vCPUs (AMD EPYC).", "HSE06 band edges of a bulk crystal in our DFT code (6 atoms): 29 s on 16 vCPUs (AMD EPYC).", "r²SCAN+rVV10 relaxation of a slab in our DFT code, 3 runs (72 to 147 atoms): 43 to 780 s each on 16 vCPUs (AMD EPYC, Intel Xeon).", "r²SCAN+rVV10 single point of a slab in our DFT code, 3 runs (72 to 147 atoms): 27 to 385 s each on 16 vCPUs (AMD EPYC, Intel Xeon)."]}